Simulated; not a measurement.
{"formula": "RaZrN2", "space_group": "P4/nmm", "property": "band gap", "method": {"name": "HSE06, without phonons or spin–orbit coupling, but for the values that name the coupling", "program": "dft", "known_error": "In our tests on 150 semiconductors to which it gave 1 to 4 eV, HSE06 missed the measured gap by 0.3 eV on average, and was up to about 1 eV too narrow in ionic ones."}, "notes": ["The change that spin–orbit coupling makes to the gap is from HSE06 made self-consistent with it.", "The remaining notes are on the crystal's structure and ground state.", "Nearly all the compounds of Ra from which the hull is built are copies of like elements' compounds, so a missing competing phase is likelier than usual."], "values": {"band_gap_eV": 1.9, "gap_type": "indirect", "valence_top_at": "A", "conduction_bottom_at": "Γ", "least_direct_gap_eV": 2.03, "least_direct_gap_at": "Z", "band_gap_with_spin_orbit_eV": 1.85, "least_direct_gap_with_spin_orbit_eV": 1.9}, "structure": {"origin_choice": 2, "cell": {"a": 4.212, "c": 8.61}, "sites": [["Ra", "2c", 0.25, 0.25, 0.3451], ["Zr", "2c", 0.25, 0.25, 0.9161], ["N", "2a", 0.75, 0.25, 0], ["N", "2c", 0.25, 0.25, 0.6855]], "relaxed_in": "r²SCAN", "starting_structure": "a guess, made by putting other elements into another crystal's structure, with its cell estimated from like compounds, by learned potentials and a fit to DFT's volumes"}, "ground_state": {"method": "r²SCAN", "program": "dft", "energy_above_hull_meV_per_atom": 0, "band_gap_eV": 1.32, "band_gap_with_spin_orbit_eV": 1.28, "magnetic_order": "none"}, "run_times": {"this_property": ["HSE06 single point with band energies (8 atoms, 128 k-points, bands at 1 k-point): 10 s on 16 vCPUs (AMD EPYC).", "HSE06 single point (8 atoms, 32 k-points): 5 s on 16 vCPUs (AMD EPYC).", "HSE06+SOC single point (8 atoms, 32 k-points): 3.7 min on 16 vCPUs (Intel Xeon).", "Together these used 63 vCPU-minutes."]}}